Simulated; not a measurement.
{"material": "F-43m NiMnSb(100) on Amm2 BaTiO₃(100)", "family": "metals on semiconductors and insulators", "design": {"substrate": "BaTiO3 Amm2", "film": "NiMnSb", "fit": 1}, "method": "One abrupt interface between two stoichiometric slabs in vacuum, at 0 K, with the film strained to the substrate. Indices are on the axes of each space group's standard setting. Each crystal was relaxed beforehand in r²SCAN+rVV10 in VASP. The learned potential PET-MAD ranked its faces and endings, and with D3 chose the arrangement, and but for magnetic metals and some other magnets set the film's thinning and inner displacements and each slab's far face, which DFT holds as they are. r²SCAN+rVV10 in our DFT code (PAW, 480 eV, dipole correction) relaxed up to 6 Å on each side of the interface, and the same atoms of each slab alone, for up to three pairs of endings. The values are those of the pair with the highest work of separation less the cost of its two cuts, which is the potential's less what the bare slabs gain in DFT. Band edges are those of the unstrained bulk crystals in HSE06, plus any spin–orbit shift from r²SCAN in VASP, lined up by the atoms' potentials in each slab's middle, and followed to the interface along any field there.", "check_against_measurements": {"summary": "The barriers were compared with published measurements on 249 pairs, whatever face was measured and with a pair's two barriers related by its measured gap, and were 0.45 eV off for electrons and 0.53 for holes (root mean square), with the largest misses on wide gaps. Their differences between two substrates under one metal beat predicting none, though for electrons only narrowly without the gaps of over 5 eV, but those between two metals on one substrate didn't: they were 0.44 eV off against 0.38, though 70% of those measured at 0.2 eV or more had the right sign. The works were compared with those of 62 pairs, mostly from liquid drops on ceramics or glass and then raised by 28% (the median by which the solid metals' calculated surface energies exceed their liquids' measured surface tensions), and were 0.76 J/m² too high on average, most of all on nitrides, SiC and diamond, and their differences were worse than predicting none (1.04 against 0.54 J/m²). The dipole is unchecked. Where two metals' barriers were calculated to differ by 0.65 eV or more, the measured difference was typically a third of that, so a ranking of metals is the calculation's, and may not hold in real contacts. The 25 electron barriers that were calculated at 0.6 eV or less, with 1.5 eV or more for holes, were 0.5 eV too low on average. About a fifth of the library was added after this comparison: most of its magnets, ordered alloys and semimetals, every crystal of over 24 atoms, and those with Pr, Nd or a noble gas. Eleven electron barriers with those metals, seven of them Cr's, were then 0.77 eV off, or 0.43 without Cr on BN, which was 2.2 eV too low. Three more were stopped unfinished.", "properties": {"electron barrier": {"bar": "missed, with an error in a change of substrate of 0.63 eV, against a bar of 0.40 and 1.31 for predicting no change", "least_change_taken_as_resolved": "0.65 eV"}, "hole barrier": {"bar": "missed, with an error in a change of substrate of 0.80 eV, against a bar of 0.40 and 1.71 for predicting no change", "least_change_taken_as_resolved": "0.8 eV"}}, "failed": {"a barrier's change between two metals on one substrate": "an error of 0.44 eV, against a bar of 0.40 and 0.38 for predicting no change", "work of separation": "an error in a change of 1.04 J/m², against a bar of 0.45 and 0.54 for predicting no change"}}, "known_limit": "Against measurements of liquid metals on crystals with a gap, this method's works of separation did worse than predicting no change. They are those of ideal, clean faces, and can be many times the measured ones, above all on diamond, SiC and nitrides.", "warnings": ["r²SCAN often makes a magnetic metal's moments too large, as it may NiMnSb's.", "Nothing tests how far the two crystals would react in time, or whether this interface could be grown. Other faces, endings or oxygen contents can give very different values."], "substrate": {"formula": "BaTiO3", "space_group": "Amm2", "lattice_lengths_A": [3.972, 5.668, 5.683], "face": "(100)", "cells_in_the_ending": 1, "outer_planes_before_relaxing": "TiO₂, BaO at 2.0 Å", "on_the_relaxed_bare_face": "each element's outermost atom lies at a depth of 0.0 Å for O, 0.1 Å for Ti and 1.9 Å for Ba", "hse06_gap_eV": 3.52, "r2scan_rvv10_gap_without_spin_orbit_coupling_eV": 2.44, "spin_orbit_coupling_included": true, "bare_ionisation_energy_eV": 7.5, "bare_electron_affinity_eV": 3.99}, "film": {"formula": "NiMnSb", "space_group": "F-43m", "lattice_lengths_A": [5.867, 5.867, 5.867], "face": "(100)", "cells_in_the_ending": 1, "outer_planes_before_relaxing": "Ni, MnSb at 1.5 Å, Ni at 2.9 Å", "on_the_relaxed_bare_face": "each element's outermost atom lies at a depth of 0.0 Å for Ni, 1.4 Å for Sb and 1.4 Å for Mn", "note": "The lattice lengths are the unstrained crystal's, and the bare levels the strained film's.", "bare_work_function_eV": 3.8}, "fit": "1 cell of NiMnSb(100) on 1 of BaTiO₃(100), with [01-1] along [011], in 16.1 Å² and 37 atoms; the film is strained by −3.1% and −3.4% in the plane and +3.6% along its normal", "values": {"electron_barrier_eV": 0.79, "hole_barrier_eV": 2.72, "work_of_separation_J_per_m2": 2.28, "shortest_distance_across_A": 1.83, "interface_dipole_eV": -0.98}, "standard_errors": {}, "definitions": {"electron_barrier_eV": "The substrate's conduction edge less the Fermi level.", "hole_barrier_eV": "The Fermi level less the substrate's valence edge.", "work_of_separation_J_per_m2": "The energy to part the interface into two relaxed slabs, with the film still strained.", "shortest_distance_across_A": "The shortest distance between an atom of the substrate and one of the film.", "interface_dipole_eV": "How far joining raises the film's levels against the substrate's, from where a common vacuum level puts them."}, "search": ["the learned potential PET-MAD, with D3's dispersion, relaxed 32 placings of 4 pairs of endings, and has a work of separation of 2.37 J/m² for this one", "BaTiO₃ ends, before relaxing and in one cell of its face, in TiO₂, BaO at 2.0 Å", "NiMnSb ends, before relaxing and in one cell of its face, in Ni, MnSb at 1.5 Å, Ni at 2.9 Å", "the potential has no spin, and was given Ti in place of Mn", "in the search, magnetic NiMnSb kept its bulk's structure throughout"], "other_endings": ["in the same DFT with BaTiO₃ ending in BaO, TiO₂ at 2.0 Å, which ranks 0.20 J/m² behind: electron barrier 0.52 eV, hole barrier 2.99 eV, dipole +2.88 eV and work of separation 2.08 J/m², with a bare ionisation energy of 3.91 eV for BaTiO₃ and Ni–O nearest across (its joined cell's furthest atom, of Mn, moved 0.07 Å)", "in the same DFT with NiMnSb ending in MnSb, Ni at 1.5 Å, MnSb at 2.9 Å, which ranks 1.23 J/m² behind: electron barrier 0.25 eV, hole barrier 3.27 eV, dipole +0.08 eV and work of separation 1.08 J/m², with a bare work function of 4.31 eV for NiMnSb and Mn–O nearest across (its joined cell's furthest atom, of O, moved 0.24 Å; less sure, for charge in r²SCAN's own bands)"], "bonding": "shortest distance across 1.83 Å (Ni–O, the film's atom first); contacts within 1.17 times their covalent radii and 0.7 Å of both atoms' shortest: Ni–O 6.2 per nm² at 1.83 Å, Sb–Ti 6.2 per nm² at 3.30 Å", "magnetism": ["bulk NiMnSb is ferromagnetic, with 3.9 µB on Mn and 4.0 µB for each formula unit, which came lowest from 9 collinear starts in VASP's r²SCAN before it was relaxed, by 77 meV for each magnetic atom; longer and non-collinear orders weren't tried, and the real crystal's may differ", "in our DFT code's spheres, which differ from VASP's, its magnetic atoms nearest the interface have 3.8 µB on Mn, against 3.8 µB on Mn at the bare face; inside the slab they have 3.8 µB on Mn", "with spins started as in the bulk, the joined cell has 16.4 µB, and its parts 16.9"], "moments_of_the_structures_atoms_bohr_magnetons": [0.0, -0.0, -0.0, 0.0, 0.0, 0.0, -0.0, -0.0, -0.0, 0.0, -0.0, -0.0, -0.0, 0.0, 0.0, -0.0, -0.0, -0.0, 0.0, 0.0, 0.0, -0.0, -0.04, 0.01, 0.01, 4.02, -0.08, 0.16, 3.79, -0.06, 0.22, 3.76, -0.06, 0.21, 3.84, -0.04, 0.27], "structure": {"cell_A": [[4.013, 0.0, 0.0], [0.011, 4.013, 0.0], [0.0, 0.0, 44.8]], "symbols": "Ba O Ti O O Ba O Ti O O Ba O Ti O O Ba O Ti O O Ba O Ti O O Mn Sb Ni Mn Sb Ni Mn Sb Ni Mn Sb Ni", "substrate_atoms": 25, "positions_from_the_learned_potential_A": [[0.02, 4.01, 7.34], [2.07, 2.06, 7.29], [1.98, 1.97, 9.18], [2.05, 0.07, 9.2], [0.07, 2.05, 9.2], [0.01, 0.0, 11.23], [2.07, 2.06, 11.22], [1.97, 1.97, 13.19], [2.06, 0.08, 13.19], [0.09, 2.06, 13.19], [0.01, 0.01, 15.18], [2.07, 2.06, 15.18], [1.97, 1.97, 17.17], [2.06, 0.08, 17.17], [0.09, 2.06, 17.17], [0.01, 0.01, 19.15], [2.07, 2.06, 19.15], [1.96, 1.96, 21.1], [2.06, 0.1, 21.14], [0.1, 2.06, 21.14], [0.01, 0.03, 23.12], [2.08, 2.06, 23.14], [1.92, 2.05, 25.04], [2.09, 0.04, 25.06], [0.15, 2.05, 25.09], [2.22, 2.06, 37.51], [0.21, 0.05, 37.51], [0.21, 2.06, 35.99], [0.21, 0.05, 34.47], [2.22, 2.06, 34.47], [2.22, 0.05, 32.95], [2.22, 2.06, 31.43], [0.21, 0.05, 31.43], [0.21, 2.06, 29.92], [0.21, 0.05, 28.4], [2.22, 2.06, 28.4], [2.22, 0.05, 26.88]], "relaxed_positions_A": [[0.02, 4.01, 7.34], [2.07, 2.06, 7.29], [1.98, 1.97, 9.18], [2.05, 0.07, 9.2], [0.07, 2.05, 9.2], [0.01, 0.0, 11.23], [2.07, 2.06, 11.22], [1.97, 1.97, 13.19], [2.06, 0.08, 13.19], [0.09, 2.06, 13.19], [0.01, 0.01, 15.18], [2.07, 2.06, 15.18], [1.97, 1.97, 17.17], [2.06, 0.08, 17.17], [0.09, 2.06, 17.17], [0.01, 0.01, 19.15], [2.07, 2.06, 19.15], [1.96, 1.97, 21.13], [2.06, 0.09, 21.14], [0.1, 2.06, 21.14], [0.0, 0.03, 23.15], [2.08, 2.06, 23.12], [1.92, 2.05, 25.06], [2.09, 0.04, 25.09], [0.14, 2.05, 25.11], [2.23, 2.05, 37.44], [0.21, 0.04, 37.44], [0.22, 2.05, 35.92], [0.21, 0.04, 34.41], [2.23, 2.05, 34.41], [2.22, 0.04, 32.89], [2.23, 2.05, 31.35], [0.21, 0.04, 31.4], [0.22, 2.05, 29.88], [0.21, 0.04, 28.39], [2.23, 2.05, 28.35], [2.21, 0.04, 26.91]], "largest_force_eV_per_A": 0.029}, "run_times": ["structure search with the learned potential PET-MAD and D3 (37 atoms): 143 s on 16 vCPUs (AMD EPYC).", "r²SCAN+rVV10 potentials and edges of a bulk crystal in our DFT code (5 atoms): 17 s on 16 vCPUs (Intel Xeon).", "HSE06 band edges of a bulk crystal in our DFT code (5 atoms): 19 s on 16 vCPUs (Intel Xeon).", "r²SCAN+rVV10 relaxation of a slab in our DFT code, 7 runs (12 to 37 atoms): 19 to 293 s each on 16 vCPUs (AMD EPYC, Intel Xeon).", "r²SCAN+rVV10 single point of a slab in our DFT code, 7 runs (12 to 37 atoms): 16 to 513 s each on 16 vCPUs (AMD EPYC, Intel Xeon)."]}